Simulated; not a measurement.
{"series": "S replaced by X (8.6 per nm², or 3/4 for each (1×1) cell of the unreconstructed face), on a monolayer of MoS₂", "what_changes": "the halogen X", "about": "These values are gathered from the members' own records, and the series may have further members that aren't given here. A pair of members is compared in the methods that have both. The methods disagree on it if two put it in opposite orders, each by more than any stated margin, and it's otherwise too close to tell if one is within that margin. Signs are counted likewise. A percentage is null where the mean size is within the margin. Agreement between methods doesn't show that they're right.", "quantities": [{"quantity": "the mean energy of S(surface) + HX(g) + 1/2 H₂(g) → X(surface) + H₂S(g), in eV", "methods_and_checks": ["r²SCAN+rVV10, on the lowest structures that a search on learned potentials and DFT's relaxations found. A mean or a change counts from the starting surface. RPBE, rev-vdW-DF2 and HSE06 are single points on the r²SCAN+rVV10 structures and lattice, and of those only rev-vdW-DF2 has dispersion. The cell keeps the untreated lattice, so a modified layer can be strained. Energies have no zero-point, thermal or spin–orbit terms, and none is a barrier. These values haven't been checked against measurements."], "members": [{"member": "F", "note": "Back bonds broken in the cell, besides those of the atoms that were exchanged: 4. Added atoms that lie beneath a neighbour: 0. New bonds among the surface's own atoms: 4 Mo–S. Its top atoms all lie about 1.7 Å to the side of the S atoms' starting places, and its shortest Mo–Mo distance is 2.66 Å, against 3.17 at first, so this is another phase of the sheet.", "r²SCAN+rVV10": 1.34, "RPBE": 1.34, "rev-vdW-DF2": 1.59, "HSE06": 1.43}, {"member": "Cl", "note": "Back bonds broken in the cell, besides those of the atoms that were exchanged: 4. Added atoms that lie beneath a neighbour: 0. New bonds among the surface's own atoms: 4 Mo–S. Its top atoms all lie about 1.7 Å to the side of the S atoms' starting places, and its shortest Mo–Mo distance is 2.65 Å, against 3.17 at first, so this is another phase of the sheet.", "r²SCAN+rVV10": 1.16, "RPBE": 1.35, "rev-vdW-DF2": 1.31, "HSE06": 1.2}], "agreement": {"margin": 0.03, "all methods": {"on_each_member's_sign": {"agree": 2, "disagree": 0}, "on_each_pair's_order": {"agree": 0, "disagree": 0, "too_close_to_tell": 1}}, "RPBE against r²SCAN+rVV10": {"on_each_member's_sign": {"agree": 2, "disagree": 0}, "on_each_pair's_order": {"agree": 0, "disagree": 0, "too_close_to_tell": 1}, "mean_difference": 0.095, "mean_absolute_difference_as_percent_of_the_mean_size": 7.6, "mean_absolute_difference_in_changes_between_members_as_percent_of_their_mean_size": 105.6}, "rev-vdW-DF2 against r²SCAN+rVV10": {"on_each_member's_sign": {"agree": 2, "disagree": 0}, "on_each_pair's_order": {"agree": 1, "disagree": 0}, "mean_difference": 0.2, "mean_absolute_difference_as_percent_of_the_mean_size": 16.0, "mean_absolute_difference_in_changes_between_members_as_percent_of_their_mean_size": 55.6}, "HSE06 against r²SCAN+rVV10": {"on_each_member's_sign": {"agree": 2, "disagree": 0}, "on_each_pair's_order": {"agree": 1, "disagree": 0}, "mean_difference": 0.065, "mean_absolute_difference_as_percent_of_the_mean_size": 5.2, "mean_absolute_difference_in_changes_between_members_as_percent_of_their_mean_size": 27.8}}}, {"quantity": "the rise of the vacuum level over the slab's inside, in eV", "methods_and_checks": ["r²SCAN+rVV10, on the lowest structures that a search on learned potentials and DFT's relaxations found. A mean or a change counts from the starting surface. RPBE, rev-vdW-DF2 and HSE06 are single points on the r²SCAN+rVV10 structures and lattice, and of those only rev-vdW-DF2 has dispersion. The cell keeps the untreated lattice, so a modified layer can be strained. Energies have no zero-point, thermal or spin–orbit terms, and none is a barrier. These values haven't been checked against measurements. A rebuilt layer's shift of levels depends on the structure that its search ended in, which all the methods share. In 76 such layers a second search moved it by a mean 22% (0.24 eV) in r²SCAN+rVV10, and by up to 2 eV, with a change of sign. It moved 78 plain overlayers' shifts by a mean 4%, and seven of those by 0.05 to 0.5 eV."], "members": [{"member": "F", "note": "Its top atoms all lie about 1.7 Å to the side of the S atoms' starting places, and its shortest Mo–Mo distance is 2.66 Å, against 3.17 at first, so this is another phase of the sheet.", "r²SCAN+rVV10": -0.29, "RPBE": -0.25, "rev-vdW-DF2": -0.24, "HSE06": -0.28}, {"member": "Cl", "note": "Its top atoms all lie about 1.7 Å to the side of the S atoms' starting places, and its shortest Mo–Mo distance is 2.65 Å, against 3.17 at first, so this is another phase of the sheet.", "r²SCAN+rVV10": -0.92, "RPBE": -0.87, "rev-vdW-DF2": -0.85, "HSE06": -0.94}], "agreement": {"margin": 0.03, "all methods": {"on_each_member's_sign": {"agree": 2, "disagree": 0}, "on_each_pair's_order": {"agree": 1, "disagree": 0}}, "RPBE against r²SCAN+rVV10": {"on_each_member's_sign": {"agree": 2, "disagree": 0}, "on_each_pair's_order": {"agree": 1, "disagree": 0}, "mean_difference": 0.045, "mean_absolute_difference_as_percent_of_the_mean_size": 7.4, "mean_absolute_difference_in_changes_between_members_as_percent_of_their_mean_size": 1.6}, "rev-vdW-DF2 against r²SCAN+rVV10": {"on_each_member's_sign": {"agree": 2, "disagree": 0}, "on_each_pair's_order": {"agree": 1, "disagree": 0}, "mean_difference": 0.06, "mean_absolute_difference_as_percent_of_the_mean_size": 9.9, "mean_absolute_difference_in_changes_between_members_as_percent_of_their_mean_size": 3.2}, "HSE06 against r²SCAN+rVV10": {"on_each_member's_sign": {"agree": 2, "disagree": 0}, "on_each_pair's_order": {"agree": 1, "disagree": 0}, "mean_difference": -0.005, "mean_absolute_difference_as_percent_of_the_mean_size": 2.5, "mean_absolute_difference_in_changes_between_members_as_percent_of_their_mean_size": 4.8}}}]}